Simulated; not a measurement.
{"formula": "Cs2TaSI5", "space_group": "I4mm", "property": "effective masses", "method": {"name": "r²SCAN+rVV10 without spin–orbit coupling or phonons, as the bare bands' conductivity masses, averaged over each edge's carriers at 300 K", "program": "The DFT code and BoltzTraP2 26.3.1", "known_error": "In our tests against HSE06 with spin–orbit coupling, r²SCAN's mean masses were 8% off for the electrons of 12 semiconductors and 13% off for the holes of nine, which were mostly too light."}, "notes": ["A carrier's mass is the harmonic mean over directions.", "The distance to the next band is the least at one k-point, among the states within 0.1 eV of the edge.", "Spin–orbit coupling on its heavy atoms can change the masses markedly.", "Spin–orbit coupling splits a degenerate valence top, and can make the holes' density-of-states mass lighter.", "Coordinates of k are in the reciprocal axes of the conventional cell.", "The remaining notes are on the crystal's structure and ground state.", "With spin–orbit coupling a gap in r²SCAN+rVV10 is usually too narrow, so it needn't be nearer the real one than the gap without."], "caution": "The crystal's structure or ground state is in some doubt; see the notes after the results.", "values": {"electron_mass_mₑ": 1.0, "electron_masses_by_direction_mₑ": {"in the ab plane": 0.7, "along c": 19}, "electron_density_of_states_mass_mₑ": 1.7, "effective_density_of_conduction_states_at_300_K_per_cm3": 5.8e+19, "conduction_bottom_at": "zone-boundary point k = (0, 0, 1)", "distance_to_the_next_conduction_band_eV": 0.89, "hole_mass_mₑ": 1.2, "hole_masses_by_direction_mₑ": {"in the ab plane": 1.8, "along c": 0.72}, "hole_density_of_states_mass_mₑ": 2.4, "effective_density_of_valence_states_at_300_K_per_cm3": 9.5e+19, "valence_top_at": "Γ", "distance_to_the_next_valence_band_eV": 0.0}, "structure": {"cell": {"a": 7.964, "c": 11.463}, "sites": [["Cs", "4b", 0, 0.5, 0], ["Ta", "2a", 0, 0, 0.221], ["S", "2a", 0, 0, 0.0305], ["I", "2a", 0, 0, 0.4863], ["I", "8c", 0.2464, 0.2464, 0.2494]], "relaxed_in": "r²SCAN+rVV10", "starting_structure": "a guess, made by putting other elements into another crystal's structure, and relaxing or resizing it with learned potentials"}, "ground_state": {"method": "r²SCAN+rVV10", "program": "dft", "energy_above_hull_meV_per_atom": 0, "magnetic_order": "none"}, "notes_on_the_results": {"notes": ["Two bands meet at the valence top, to within 5 meV.", "The remaining notes are on the crystal's structure and ground state.", "At its size, the gap in r²SCAN+rVV10 is typically 20 to 40% too narrow, by our tests, and can be under half the real one."]}, "run_times": {"this_property": ["r²SCAN+rVV10 single point with band energies, 2 runs (9 atoms, 3×3×3 k-mesh): 13 s (bands at 8 k-points) and 18 s (bands at 22 k-points) on 4 vCPUs (Intel Xeon).", "r²SCAN+rVV10 single point with band energies, 4 runs (9 atoms, 3×3×3 k-mesh): from 10 s (bands at 124 k-points) to 18 s (bands at 320 k-points) on 16 vCPUs, summing to 58 s.", "BoltzTraP2, band interpolation and Boltzmann transport (9 atoms, 5 bands, 376 irreducible k-points): 6 s on 4 vCPUs (AMD EPYC).", "Together these used 18 vCPU-minutes."]}}